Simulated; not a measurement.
{"series": "Adsorption of the fluorocarbons on TiN(111), with a full layer of NH in the places of the next N", "what_changes": "the carbon frame", "about": "These values are gathered from the members' own records, and the series may have further members that aren't given here. A pair of members is compared in the methods that have both. The methods disagree on it if two put it in opposite orders, each by more than any stated margin, and it's otherwise too close to tell if one is within that margin. Signs are counted likewise. A percentage is null where the mean size is within the margin. Agreement between methods doesn't show that they're right.", "quantities": [{"quantity": "adsorption energy, in eV", "methods_and_checks": ["Plane-wave PAW DFT, with one adsorbate in a periodic slab's cell. A learned potential proposed the poses, r²SCAN+rVV10 relaxed the best, and the other functionals took its lowest structure, which they relaxed again on metals and left as it was elsewhere, so another form may be lower in them. Each value is for the lowest structure found in which the adsorbate stays whole, counted from the clean slab and the free adsorbate, and is negative for binding. A member that reacted in every start, or in effect in its lowest structure, is missing. Reactions weren't searched for and no barrier was calculated, so a member with no remark on a lower product may be only metastable too. Members can also differ in their cell, as each one's coverage shows, and unlike surfaces in their slab's thickness and in how fully they're ended."], "members": [{"member": "CF4", "note": "1.1 per nm²; no bond to the surface; its class is unchecked against measurements", "r²SCAN+rVV10": -0.2, "rev-vdW-DF2": -0.15, "vdW-DF2": -0.19}, {"member": "C4F6", "note": "1.1 per nm²; no bond to the surface; its class is unchecked against measurements", "r²SCAN+rVV10": -0.49, "rev-vdW-DF2": -0.34, "vdW-DF2": -0.4}, {"member": "C4F8", "note": "1.1 per nm²; no bond to the surface; its class is unchecked against measurements", "r²SCAN+rVV10": -0.36, "rev-vdW-DF2": -0.28, "vdW-DF2": -0.35}], "agreement": {"margin": 0.05, "all methods": {"on_each_member's_sign": {"agree": 3, "disagree": 0}, "on_each_pair's_order": {"agree": 2, "disagree": 0, "too_close_to_tell": 1}}, "rev-vdW-DF2 against r²SCAN+rVV10": {"on_each_member's_sign": {"agree": 3, "disagree": 0}, "on_each_pair's_order": {"agree": 3, "disagree": 0}, "mean_difference": 0.0933, "mean_absolute_difference_as_percent_of_the_mean_size": 26.7, "mean_absolute_difference_in_changes_between_members_as_percent_of_their_mean_size": 34.5}, "vdW-DF2 against r²SCAN+rVV10": {"on_each_member's_sign": {"agree": 3, "disagree": 0}, "on_each_pair's_order": {"agree": 2, "disagree": 0, "too_close_to_tell": 1}, "mean_difference": 0.0367, "mean_absolute_difference_as_percent_of_the_mean_size": 10.5, "mean_absolute_difference_in_changes_between_members_as_percent_of_their_mean_size": 27.6}}}]}